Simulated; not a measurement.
{"formula": "LaZnSnH", "space_group": "P4/nmm", "property": "plasma frequency and Fermi velocity", "method": {"name": "r²SCAN", "program": "The DFT code and BoltzTraP2 26.3.1", "known_error": "In our tests on 28 metals, its plasma frequencies missed the measured ones by 13% in the median and were mostly too high, most of all in the magnets Fe and FeSn, at 1.7 and 2.6 times the measured."}, "notes": ["BoltzTraP2 interpolated the bands from 15300 irreducible k-points. The sums over the Fermi surface are at 300 K, without spin–orbit coupling. The plasma frequency is Drude's, unscreened. All electrons are taken to have one mean free path λ, which isn't calculated. Correlations that make electrons heavier are left out."], "values": {"plasma_frequency_eV": 2.09, "rms_fermi_velocity_1e5_m_per_s": 6.39, "resistivity_times_mean_free_path_1e-16_ohm_m2": 76.8, "lowest_plasma_frequency_eV": 1.5, "highest_plasma_frequency_eV": 2.32, "resistivity_times_mean_free_path_along_best_axis_1e-16_ohm_m2": 64.9, "resistivity_times_mean_free_path_along_worst_axis_1e-16_ohm_m2": 121}, "structure": {"origin_choice": 2, "cell": {"a": 4.433, "c": 7.889}, "sites": [["La", "2c", 0.25, 0.25, 0.3475], ["Zn", "2a", 0.75, 0.25, 0], ["Sn", "2c", 0.25, 0.25, 0.7967], ["H", "2b", 0.75, 0.25, 0.5]], "relaxed_in": "r²SCAN", "starting_structure": "a guess, made by putting other elements into another crystal's structure, and relaxing or resizing it with learned potentials"}, "ground_state": {"method": "r²SCAN", "program": "dft", "energy_above_hull_meV_per_atom": 0, "magnetic_order": "none"}, "notes_on_the_results": {"notes": ["The plasma frequency is 2.32 eV in the ab plane and 1.50 along c, with a root mean square of 2.09. On their own k-mesh, these sums have 0.079 states per eV and atom at the Fermi level.", "The resistivity times λ is 64.9 × 10⁻¹⁶ Ω m² in the ab plane and 121 along c, with a harmonic mean of 76.8."]}, "run_times": {"this_property": ["r²SCAN single point with band energies, 2 runs (8 atoms, 294 k-points): 18 s (bands at 60 k-points) and 22 s (bands at 147 k-points) on 4 vCPUs (Intel Xeon).", "r²SCAN single point with band energies, 16 runs (8 atoms, 294 k-points): from 8 s (bands at 324 k-points) to 1.8 min (bands at 3,060 k-points) on 16 vCPUs, summing to 9.3 min.", "BoltzTraP2, band interpolation and Boltzmann transport, 5 runs (8 atoms): from 4 s (4 bands, 60 irreducible k-points) to 37 s (5 bands, 2,040 irreducible k-points) on 4 vCPUs (Intel Xeon), summing to 68 s.", "BoltzTraP2, band interpolation and Boltzmann transport, 2 runs (8 atoms, 5 bands): 2.6 min (5,544 irreducible k-points) and 20 min (15,300 irreducible k-points) on 32 vCPUs.", "Together these used 15 vCPU-hours."]}}